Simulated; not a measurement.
{"series": "Al3Zr (D023) with any excess held in solution", "what_changes": "the composition", "about": "These values are gathered from the members' own records, and the series may have further members that aren't given here. A pair of members is compared in the methods that have both. The methods disagree on it if two put it in opposite orders, each by more than any stated margin, and it's otherwise too close to tell if one is within that margin. Signs are counted likewise. A percentage is null where the mean size is within the margin. Agreement between methods doesn't show that they're right.", "quantities": [{"quantity": "the activation energy for carrying Al through the bulk, in the direction where it's least, in eV", "methods_and_checks": ["Plane-wave DFT, on the structures of each member's meta-GGA, which began from a learned potential's search. PBEsol and RPBE are single points. An activation energy is the slope of the net transport's Arrhenius plot at 300 °C, with dilute defects in equilibrium, and includes their formation. In a compound a tracer's can be lower. This method missed its lab check. The main method differed from the measured values of 12 energies of vacancies' formation and migration by 12% on average; 5 elements' activation energies of self-diffusion by 3% on average; 5 elements' diffusion coefficients at high temperatures by a factor of 6.9 on average (all too low); 7 tracers' activation energies in compounds by 27% on average (5 too high); and 4 tracers' diffusion coefficients in compounds by a factor of 110 on average (all too low). Those are in Al, Co, Cu, Mo, MoSi2, Ni2Si, Ni3Al, NiAl, TiAl and W, and we found no firm value for Ru, Rh or Ir. Only the compounds' tracers were outside our limits. Compounds were taken as exactly stoichiometric, though a slight excess of one element can move their energies by more than these misses."], "members": [{"member": "0.2 at.% more Zr", "note": "For the Zr antisite with a vacancy: From r²SCAN with 128 sites to r²SCAN with the 200 that are used, its barrier along c goes from 2.22 to 2.41 eV. That may come from the cell, or from a form or route that one search missed.", "r²SCAN": 2.18, "PBEsol": 2.19, "RPBE": 1.99}, {"member": "stoichiometric", "note": "For the Zr antisite with a vacancy: From r²SCAN with 128 sites to r²SCAN with the 200 that are used, its barrier along c goes from 2.22 to 2.41 eV. That may come from the cell, or from a form or route that one search missed.", "r²SCAN": 2.6, "PBEsol": 2.58, "RPBE": 2.35}, {"member": "0.2 at.% more Al", "note": "For the divacancy: The potential's search left paths untried or unsettled that might be lower.", "r²SCAN": 2.37, "PBEsol": 2.6, "RPBE": 2.46}], "agreement": {"margin": 0.05, "all methods": {"on_each_member's_sign": {"agree": 3, "disagree": 0}, "on_each_pair's_order": {"agree": 2, "disagree": 1}}, "PBEsol against r²SCAN": {"on_each_member's_sign": {"agree": 3, "disagree": 0}, "on_each_pair's_order": {"agree": 2, "disagree": 0, "too_close_to_tell": 1}, "mean_difference": 0.0733, "mean_absolute_difference_as_percent_of_the_mean_size": 3.6, "mean_absolute_difference_in_changes_between_members_as_percent_of_their_mean_size": 59.5}, "RPBE against r²SCAN": {"on_each_member's_sign": {"agree": 3, "disagree": 0}, "on_each_pair's_order": {"agree": 2, "disagree": 1}, "mean_difference": -0.117, "mean_absolute_difference_as_percent_of_the_mean_size": 7.4, "mean_absolute_difference_in_changes_between_members_as_percent_of_their_mean_size": 81.0}}}, {"quantity": "the activation energy for carrying Zr through the bulk, in the direction where it's least, in eV", "methods_and_checks": ["Plane-wave DFT, on the structures of each member's meta-GGA, which began from a learned potential's search. PBEsol and RPBE are single points. An activation energy is the slope of the net transport's Arrhenius plot at 300 °C, with dilute defects in equilibrium, and includes their formation. In a compound a tracer's can be lower. This method missed its lab check. The main method differed from the measured values of 12 energies of vacancies' formation and migration by 12% on average; 5 elements' activation energies of self-diffusion by 3% on average; 5 elements' diffusion coefficients at high temperatures by a factor of 6.9 on average (all too low); 7 tracers' activation energies in compounds by 27% on average (5 too high); and 4 tracers' diffusion coefficients in compounds by a factor of 110 on average (all too low). Those are in Al, Co, Cu, Mo, MoSi2, Ni2Si, Ni3Al, NiAl, TiAl and W, and we found no firm value for Ru, Rh or Ir. Only the compounds' tracers were outside our limits. Compounds were taken as exactly stoichiometric, though a slight excess of one element can move their energies by more than these misses."], "members": [{"member": "0.2 at.% more Zr", "note": "For the Zr antisite with a vacancy: From r²SCAN with 128 sites to r²SCAN with the 200 that are used, its barrier along c goes from 2.22 to 2.41 eV. That may come from the cell, or from a form or route that one search missed.", "r²SCAN": 2.35, "PBEsol": 2.32, "RPBE": 2.09}, {"member": "stoichiometric", "note": "For the Zr antisite with a vacancy: From r²SCAN with 128 sites to r²SCAN with the 200 that are used, its barrier along c goes from 2.22 to 2.41 eV. That may come from the cell, or from a form or route that one search missed.", "r²SCAN": 4.41, "PBEsol": 4.31, "RPBE": 3.88}, {"member": "0.2 at.% more Al", "note": "For the divacancy: The potential's search left paths untried or unsettled that might be lower.", "r²SCAN": 3.6, "PBEsol": 3.57, "RPBE": 3.27}], "agreement": {"margin": 0.05, "all methods": {"on_each_member's_sign": {"agree": 3, "disagree": 0}, "on_each_pair's_order": {"agree": 3, "disagree": 0}}, "PBEsol against r²SCAN": {"on_each_member's_sign": {"agree": 3, "disagree": 0}, "on_each_pair's_order": {"agree": 3, "disagree": 0}, "mean_difference": -0.0533, "mean_absolute_difference_as_percent_of_the_mean_size": 1.5, "mean_absolute_difference_in_changes_between_members_as_percent_of_their_mean_size": 3.4}, "RPBE against r²SCAN": {"on_each_member's_sign": {"agree": 3, "disagree": 0}, "on_each_pair's_order": {"agree": 3, "disagree": 0}, "mean_difference": -0.373, "mean_absolute_difference_as_percent_of_the_mean_size": 10.8, "mean_absolute_difference_in_changes_between_members_as_percent_of_their_mean_size": 13.1}}}, {"quantity": "the activation energy for carrying whole formula units through the bulk, in the direction where it's least, in eV", "methods_and_checks": ["Plane-wave DFT, on the structures of each member's meta-GGA, which began from a learned potential's search. PBEsol and RPBE are single points. An activation energy is the slope of the net transport's Arrhenius plot at 300 °C, with dilute defects in equilibrium, and includes their formation. In a compound a tracer's can be lower. This method missed its lab check. The main method differed from the measured values of 12 energies of vacancies' formation and migration by 12% on average; 5 elements' activation energies of self-diffusion by 3% on average; 5 elements' diffusion coefficients at high temperatures by a factor of 6.9 on average (all too low); 7 tracers' activation energies in compounds by 27% on average (5 too high); and 4 tracers' diffusion coefficients in compounds by a factor of 110 on average (all too low). Those are in Al, Co, Cu, Mo, MoSi2, Ni2Si, Ni3Al, NiAl, TiAl and W, and we found no firm value for Ru, Rh or Ir. Only the compounds' tracers were outside our limits. Compounds were taken as exactly stoichiometric, though a slight excess of one element can move their energies by more than these misses."], "members": [{"member": "0.2 at.% more Zr", "note": "For the Zr antisite with a vacancy: From r²SCAN with 128 sites to r²SCAN with the 200 that are used, its barrier along c goes from 2.22 to 2.41 eV. That may come from the cell, or from a form or route that one search missed.", "r²SCAN": 2.35, "PBEsol": 2.32, "RPBE": 2.09}, {"member": "stoichiometric", "note": "For the Zr antisite with a vacancy: From r²SCAN with 128 sites to r²SCAN with the 200 that are used, its barrier along c goes from 2.22 to 2.41 eV. That may come from the cell, or from a form or route that one search missed.", "r²SCAN": 4.41, "PBEsol": 4.31, "RPBE": 3.88}, {"member": "0.2 at.% more Al", "note": "For the divacancy: The potential's search left paths untried or unsettled that might be lower.", "r²SCAN": 3.6, "PBEsol": 3.57, "RPBE": 3.27}], "agreement": {"margin": 0.05, "all methods": {"on_each_member's_sign": {"agree": 3, "disagree": 0}, "on_each_pair's_order": {"agree": 3, "disagree": 0}}, "PBEsol against r²SCAN": {"on_each_member's_sign": {"agree": 3, "disagree": 0}, "on_each_pair's_order": {"agree": 3, "disagree": 0}, "mean_difference": -0.0533, "mean_absolute_difference_as_percent_of_the_mean_size": 1.5, "mean_absolute_difference_in_changes_between_members_as_percent_of_their_mean_size": 3.4}, "RPBE against r²SCAN": {"on_each_member's_sign": {"agree": 3, "disagree": 0}, "on_each_pair's_order": {"agree": 3, "disagree": 0}, "mean_difference": -0.373, "mean_absolute_difference_as_percent_of_the_mean_size": 10.8, "mean_absolute_difference_in_changes_between_members_as_percent_of_their_mean_size": 13.1}}}]}